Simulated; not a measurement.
{"series": "Ordered monolayers: R = butyl; bare Rh(111); 5.36 molecules per nm²", "what_changes": "the head", "about": "These values are gathered from the members' own records, and the series may have further members that aren't given here. A pair of members is compared in the methods that have both. The methods disagree on it if two put it in opposite orders, each by more than any stated margin, and it's otherwise too close to tell if one is within that margin. Signs are counted likewise. A percentage is null where the mean size is within the margin. Agreement between methods doesn't show that they're right.", "quantities": [{"quantity": "the energy of the equation, per molecule, in eV", "methods_and_checks": ["Plane-wave PAW DFT in VASP 6.6.1, at 0 K with no vibrations. rev-vdW-DF2 relaxed the structures, and r²SCAN+rVV10, optB88-vdW and BEEF-vdW are single points on those. These calculations missed our marks against measured monolayers, as their changes of work function are off by 69 to 87%, mostly too negative, and their energies are unchecked. A second, harder search of 55 random layers found a packing over 0.1 eV lower for 3 of them, by up to 0.3 eV (16%). It moved their changes of work function, which depend strongly on the packing, by about 0.14 eV (12%) on average, and by up to 1.6 eV."], "members": [{"member": "R–COOH → RCOO* + ½ H₂", "rev-vdW-DF2": -1.09, "r²SCAN+rVV10": -1.28, "optB88-vdW": -1.33, "BEEF-vdW": -0.71}, {"member": "R–NH₂ → RNH₂*", "rev-vdW-DF2": -1.21, "r²SCAN+rVV10": -1.33, "optB88-vdW": -1.34, "BEEF-vdW": -0.78}, {"member": "R–OH → RO* + ½ H₂", "rev-vdW-DF2": -0.48, "r²SCAN+rVV10": -0.61, "optB88-vdW": -0.66, "BEEF-vdW": -0.07}, {"member": "R–SH → RS* + ½ H₂", "rev-vdW-DF2": -2.1, "r²SCAN+rVV10": -2.26, "optB88-vdW": -2.17, "BEEF-vdW": -1.67}], "agreement": {"margin": 0.1, "all methods": {"on_each_member's_sign": {"agree": 3, "disagree": 0, "too_close_to_tell": 1}, "on_each_pair's_order": {"agree": 5, "disagree": 0, "too_close_to_tell": 1}}, "r²SCAN+rVV10 against rev-vdW-DF2": {"on_each_member's_sign": {"agree": 4, "disagree": 0}, "on_each_pair's_order": {"agree": 5, "disagree": 0, "too_close_to_tell": 1}, "mean_difference": -0.15, "mean_absolute_difference_as_percent_of_the_mean_size": 12.3, "mean_absolute_difference_in_changes_between_members_as_percent_of_their_mean_size": 4.8}, "optB88-vdW against rev-vdW-DF2": {"on_each_member's_sign": {"agree": 4, "disagree": 0}, "on_each_pair's_order": {"agree": 5, "disagree": 0, "too_close_to_tell": 1}, "mean_difference": -0.155, "mean_absolute_difference_as_percent_of_the_mean_size": 12.7, "mean_absolute_difference_in_changes_between_members_as_percent_of_their_mean_size": 11.2}, "BEEF-vdW against rev-vdW-DF2": {"on_each_member's_sign": {"agree": 3, "disagree": 0, "too_close_to_tell": 1}, "on_each_pair's_order": {"agree": 5, "disagree": 0, "too_close_to_tell": 1}, "mean_difference": 0.413, "mean_absolute_difference_as_percent_of_the_mean_size": 33.8, "mean_absolute_difference_in_changes_between_members_as_percent_of_their_mean_size": 3.4}}}, {"quantity": "the change of work function, in eV", "methods_and_checks": ["Plane-wave PAW DFT in VASP 6.6.1, at 0 K with no vibrations. rev-vdW-DF2 relaxed the structures, and r²SCAN+rVV10, optB88-vdW and BEEF-vdW are single points on those. These calculations missed our marks against measured monolayers, as their changes of work function are off by 69 to 87%, mostly too negative, and their energies are unchecked. A second, harder search of 55 random layers found a packing over 0.1 eV lower for 3 of them, by up to 0.3 eV (16%). It moved their changes of work function, which depend strongly on the packing, by about 0.14 eV (12%) on average, and by up to 1.6 eV."], "members": [{"member": "R–COOH → RCOO* + ½ H₂", "rev-vdW-DF2": -1.75, "r²SCAN+rVV10": -1.68, "optB88-vdW": -1.68, "BEEF-vdW": -1.53}, {"member": "R–NH₂ → RNH₂*", "rev-vdW-DF2": -3.37, "r²SCAN+rVV10": -3.4, "optB88-vdW": -3.35, "BEEF-vdW": -3.28}, {"member": "R–OH → RO* + ½ H₂", "rev-vdW-DF2": -1.64, "r²SCAN+rVV10": -1.55, "optB88-vdW": -1.6, "BEEF-vdW": -1.44}, {"member": "R–SH → RS* + ½ H₂", "rev-vdW-DF2": -1.98, "r²SCAN+rVV10": -1.92, "optB88-vdW": -1.93, "BEEF-vdW": -1.77}], "agreement": {"margin": 0.3, "all methods": {"on_each_member's_sign": {"agree": 4, "disagree": 0}, "on_each_pair's_order": {"agree": 4, "disagree": 0, "too_close_to_tell": 2}}, "r²SCAN+rVV10 against rev-vdW-DF2": {"on_each_member's_sign": {"agree": 4, "disagree": 0}, "on_each_pair's_order": {"agree": 4, "disagree": 0, "too_close_to_tell": 2}, "mean_difference": 0.0475, "mean_absolute_difference_as_percent_of_the_mean_size": 2.9, "mean_absolute_difference_in_changes_between_members_as_percent_of_their_mean_size": 6.8}, "optB88-vdW against rev-vdW-DF2": {"on_each_member's_sign": {"agree": 4, "disagree": 0}, "on_each_pair's_order": {"agree": 4, "disagree": 0, "too_close_to_tell": 2}, "mean_difference": 0.045, "mean_absolute_difference_as_percent_of_the_mean_size": 2.1, "mean_absolute_difference_in_changes_between_members_as_percent_of_their_mean_size": 3.0}, "BEEF-vdW against rev-vdW-DF2": {"on_each_member's_sign": {"agree": 4, "disagree": 0}, "on_each_pair's_order": {"agree": 4, "disagree": 0, "too_close_to_tell": 2}, "mean_difference": 0.18, "mean_absolute_difference_as_percent_of_the_mean_size": 8.2, "mean_absolute_difference_in_changes_between_members_as_percent_of_their_mean_size": 7.4}}}]}